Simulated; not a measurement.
{"series": "Wet etching by F⁻, with 3 further water molecules: Si–SiH₃, with H or OH on the centre", "what_changes": "the number of OH groups on the centre", "about": "These values are gathered from the members' own records, and the series may have further members that aren't given here. A pair of members is compared in the methods that have both. The methods disagree on it if two put it in opposite orders, each by more than any stated margin, and it's otherwise too close to tell if one is within that margin. Signs are counted likewise. A percentage is null where the mean size is within the margin. Agreement between methods doesn't show that they're right.", "quantities": [{"quantity": "the free-energy barrier at 25 °C, in kJ/mol, as the largest rise from the separate reactants, their complex or an intermediate", "methods_and_checks": ["Each cluster is a free molecule, whose name gives the bond that breaks after a dash, or as atoms 1 and 2 of its SMILES, and one step's rate isn't a film's etch rate. The functionals' values are def2-TZVPD single points by PySCF 2.15.1, in SMD water unless another continuum is named, on B3LYP-D4's structures, which a learned potential proposed, and with B3LYP-D4's vibrations. Any CCSD(T) is Psi4 1.11's DLPNO, with MP2's correction to the basis limit and ωB97M-V's solvation. The separate reactants are the cluster alone, and the etchant with its waters, each at 1 mol/L but for water, which is pure. Every method's barrier is along the path whose top is the lowest found by ωB97M-V, though it may start from a minimum beside that path, and every method's highest free energy is on that same path, which needn't be the lowest by the other methods. These calculations missed their check against measurements. ωB97M-V's barriers are 13 kJ/mol (17%) off on average for molecules in water, and order 49 of 53 clearly different pairs rightly, but its differences are about as far off as the measured ones are large. Against films' etch rates it's 27 kJ/mol (30%) off for Si, Ge and their compounds, and 44 (54%) too low for metals' oxides. It orders only 24 of 35 clear pairs of films rightly, and wrongly makes nitride faster than silica in dilute HF, and Ge slower than Si in H₂O₂."], "members": [{"member": "SiH₃–SiH₃", "note": "Associative.", "ωB97M-V": 86.0, "PBE0-D3(BJ)": 96.1, "r²SCAN-D4": 93.9, "LC-ωPBE-D3(BJ)": 111.0, "CCSD(T)": 98.0, "ωB97M-V in C-PCM": 81.3}, {"member": "SiH₂(OH)–SiH₃", "note": "Associative.", "ωB97M-V": 48.2, "PBE0-D3(BJ)": 52.6, "r²SCAN-D4": 47.5, "LC-ωPBE-D3(BJ)": 70.6, "CCSD(T)": 58.2, "ωB97M-V in C-PCM": 41.5}, {"member": "SiH(OH)₂–SiH₃", "note": "Associative.", "ωB97M-V": 41.2, "PBE0-D3(BJ)": 48.3, "r²SCAN-D4": 44.0, "LC-ωPBE-D3(BJ)": 68.0, "CCSD(T)": 44.9, "ωB97M-V in C-PCM": 31.4}, {"member": "Si(OH)₃–SiH₃", "note": "Associative.", "ωB97M-V": 46.8, "PBE0-D3(BJ)": 51.3, "r²SCAN-D4": 46.4, "LC-ωPBE-D3(BJ)": 71.0, "CCSD(T)": 55.3, "ωB97M-V in C-PCM": 39.3}], "agreement": {"margin": 4.0, "all methods": {"on_each_member's_sign": {"agree": 4, "disagree": 0}, "on_each_pair's_order": {"agree": 3, "disagree": 0, "too_close_to_tell": 3}}, "PBE0-D3(BJ) against ωB97M-V": {"on_each_member's_sign": {"agree": 4, "disagree": 0}, "on_each_pair's_order": {"agree": 4, "disagree": 0, "too_close_to_tell": 2}, "mean_difference": 6.52, "mean_absolute_difference_as_percent_of_the_mean_size": 11.7, "mean_absolute_difference_in_changes_between_members_as_percent_of_their_mean_size": 14.5}, "r²SCAN-D4 against ωB97M-V": {"on_each_member's_sign": {"agree": 4, "disagree": 0}, "on_each_pair's_order": {"agree": 3, "disagree": 0, "too_close_to_tell": 3}, "mean_difference": 2.4, "mean_absolute_difference_as_percent_of_the_mean_size": 5.3, "mean_absolute_difference_in_changes_between_members_as_percent_of_their_mean_size": 21.4}, "LC-ωPBE-D3(BJ) against ωB97M-V": {"on_each_member's_sign": {"agree": 4, "disagree": 0}, "on_each_pair's_order": {"agree": 3, "disagree": 0, "too_close_to_tell": 3}, "mean_difference": 24.6, "mean_absolute_difference_as_percent_of_the_mean_size": 44.3, "mean_absolute_difference_in_changes_between_members_as_percent_of_their_mean_size": 10.3}, "CCSD(T) against ωB97M-V": {"on_each_member's_sign": {"agree": 4, "disagree": 0}, "on_each_pair's_order": {"agree": 5, "disagree": 0, "too_close_to_tell": 1}, "mean_difference": 8.55, "mean_absolute_difference_as_percent_of_the_mean_size": 15.4, "mean_absolute_difference_in_changes_between_members_as_percent_of_their_mean_size": 19.4}, "ωB97M-V in C-PCM against ωB97M-V": {"on_each_member's_sign": {"agree": 4, "disagree": 0}, "on_each_pair's_order": {"agree": 5, "disagree": 0, "too_close_to_tell": 1}, "mean_difference": -7.18, "mean_absolute_difference_as_percent_of_the_mean_size": 12.9, "mean_absolute_difference_in_changes_between_members_as_percent_of_their_mean_size": 11.9}}}, {"quantity": "the path's highest free energy above the separate reactants at 25 °C, in kJ/mol", "methods_and_checks": ["Each cluster is a free molecule, whose name gives the bond that breaks after a dash, or as atoms 1 and 2 of its SMILES, and one step's rate isn't a film's etch rate. The functionals' values are def2-TZVPD single points by PySCF 2.15.1, in SMD water unless another continuum is named, on B3LYP-D4's structures, which a learned potential proposed, and with B3LYP-D4's vibrations. Any CCSD(T) is Psi4 1.11's DLPNO, with MP2's correction to the basis limit and ωB97M-V's solvation. The separate reactants are the cluster alone, and the etchant with its waters, each at 1 mol/L but for water, which is pure. Every method's barrier is along the path whose top is the lowest found by ωB97M-V, though it may start from a minimum beside that path, and every method's highest free energy is on that same path, which needn't be the lowest by the other methods. These calculations missed their check against measurements. ωB97M-V's barriers are 13 kJ/mol (17%) off on average for molecules in water, and order 49 of 53 clearly different pairs rightly, but its differences are about as far off as the measured ones are large. Against films' etch rates it's 27 kJ/mol (30%) off for Si, Ge and their compounds, and 44 (54%) too low for metals' oxides. It orders only 24 of 35 clear pairs of films rightly, and wrongly makes nitride faster than silica in dilute HF, and Ge slower than Si in H₂O₂."], "members": [{"member": "SiH₃–SiH₃", "ωB97M-V": 86.0, "PBE0-D3(BJ)": 96.1, "r²SCAN-D4": 93.9, "LC-ωPBE-D3(BJ)": 111.0, "CCSD(T)": 98.0, "ωB97M-V in C-PCM": 81.3}, {"member": "SiH₂(OH)–SiH₃", "ωB97M-V": 48.2, "PBE0-D3(BJ)": 52.6, "r²SCAN-D4": 47.5, "LC-ωPBE-D3(BJ)": 70.6, "CCSD(T)": 58.2, "ωB97M-V in C-PCM": 41.5}, {"member": "SiH(OH)₂–SiH₃", "ωB97M-V": 41.2, "PBE0-D3(BJ)": 48.3, "r²SCAN-D4": 44.0, "LC-ωPBE-D3(BJ)": 68.0, "CCSD(T)": 44.9, "ωB97M-V in C-PCM": 31.4}, {"member": "Si(OH)₃–SiH₃", "ωB97M-V": 46.8, "PBE0-D3(BJ)": 51.3, "r²SCAN-D4": 46.4, "LC-ωPBE-D3(BJ)": 71.0, "CCSD(T)": 55.3, "ωB97M-V in C-PCM": 39.3}], "agreement": {"margin": 4.0, "all methods": {"on_each_member's_sign": {"agree": 4, "disagree": 0}, "on_each_pair's_order": {"agree": 3, "disagree": 0, "too_close_to_tell": 3}}, "PBE0-D3(BJ) against ωB97M-V": {"on_each_member's_sign": {"agree": 4, "disagree": 0}, "on_each_pair's_order": {"agree": 4, "disagree": 0, "too_close_to_tell": 2}, "mean_difference": 6.52, "mean_absolute_difference_as_percent_of_the_mean_size": 11.7, "mean_absolute_difference_in_changes_between_members_as_percent_of_their_mean_size": 14.5}, "r²SCAN-D4 against ωB97M-V": {"on_each_member's_sign": {"agree": 4, "disagree": 0}, "on_each_pair's_order": {"agree": 3, "disagree": 0, "too_close_to_tell": 3}, "mean_difference": 2.4, "mean_absolute_difference_as_percent_of_the_mean_size": 5.3, "mean_absolute_difference_in_changes_between_members_as_percent_of_their_mean_size": 21.4}, "LC-ωPBE-D3(BJ) against ωB97M-V": {"on_each_member's_sign": {"agree": 4, "disagree": 0}, "on_each_pair's_order": {"agree": 3, "disagree": 0, "too_close_to_tell": 3}, "mean_difference": 24.6, "mean_absolute_difference_as_percent_of_the_mean_size": 44.3, "mean_absolute_difference_in_changes_between_members_as_percent_of_their_mean_size": 10.3}, "CCSD(T) against ωB97M-V": {"on_each_member's_sign": {"agree": 4, "disagree": 0}, "on_each_pair's_order": {"agree": 5, "disagree": 0, "too_close_to_tell": 1}, "mean_difference": 8.55, "mean_absolute_difference_as_percent_of_the_mean_size": 15.4, "mean_absolute_difference_in_changes_between_members_as_percent_of_their_mean_size": 19.4}, "ωB97M-V in C-PCM against ωB97M-V": {"on_each_member's_sign": {"agree": 4, "disagree": 0}, "on_each_pair's_order": {"agree": 5, "disagree": 0, "too_close_to_tell": 1}, "mean_difference": -7.18, "mean_absolute_difference_as_percent_of_the_mean_size": 12.9, "mean_absolute_difference_in_changes_between_members_as_percent_of_their_mean_size": 11.9}}}]}